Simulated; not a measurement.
{"material": "amorphous As₂₇Ga₁₀Ge₆S₃₂.₅Se₂₄.₅", "family": "chalcogenide glasses", "design": {"Ge": 6, "As": 27, "Sb": 0, "Si": 0, "Ga": 10, "chalcogens": {"S": 57, "Se": 43}}, "nominal_atomic_percent": {"As": 27, "Ga": 10, "Ge": 6, "S": 32.49, "Se": 24.51}, "method": "One small cell of this glass, which a learned potential quenched from the melt. r²SCAN-D3 in the DFT code relaxed the atoms without spin, in a cell whose volume the potential had set, and HSE06 was run on the result. A gap lies between a cell's highest filled and lowest empty levels at Γ. The gap without tail states leaves about four orbitals per hundred atoms out of each band. The formation energy is from the elements' crystals, with no correction. The quench is many orders of magnitude faster than any real melt's, and the glass has no hydrogen or pores, so a deposited film may be denser or lighter. This composition may crystallise or unmix when it is really melted. In tests r²SCAN-D3 lowered the potential's resting cells by 20 to 75 meV/atom, so the potential's structures are approximate.", "check_against_measurements": "None of these values has been checked against measurements.", "atoms_in_the_cell": {"As": 22, "Ga": 8, "Ge": 5, "S": 27, "Se": 20}, "shows_crystalline_order": false, "formation_energy_ev_per_atom": -0.221, "r2scan_gap_ev": 0.826, "r2scan_gap_without_tail_states_ev": 1.713, "hse06_gap_ev": 1.333, "hse06_gap_without_tail_states_ev": 2.248, "relaxation": {"converged": true, "steps": 17, "energy_change_ev": -2.111, "largest_force_left_ev_per_angstrom": 0.045}, "structure_from_the_learned_potential": {"cubic_cell_side_angstrom": 13.084, "positions_angstrom": {"As": [[6.775, 12.765, 6.302], [11.527, 10.977, 1.867], [8.946, 0.76, 12.819], [10.978, 4.412, 4.698], [10.883, 3.226, 12.138], [5.711, 1.72, 7.733], [12.495, 7.102, 9.035], [12.166, 0.866, 6.17], [6.79, 11.504, 1.279], [2.244, 8.095, 4.572], [11.291, 3.855, 8.548], [9.823, 2.294, 3.974], [4.316, 3.783, 8.971], [3.886, 4.202, 2.949], [11.62, 4.412, 2.326], [0.663, 5.834, 2.304], [8.778, 9.252, 3.266], [8.178, 12.592, 9.618], [3.902, 10.687, 11.722], [8.758, 5.373, 4.123], [4.344, 1.845, 3.968], [10.261, 11.142, 4.105]], "Ga": [[5.617, 7.195, 10.121], [4.317, 0.414, 9.43], [4.533, 8.235, 1.695], [11.59, 8.571, 12.577], [10.309, 8.291, 6.492], [10.919, 10.554, 9.139], [7.76, 8.602, 12.561], [0.386, 10.166, 10.736]], "Ge": [[1.197, 12.725, 3.617], [5.408, 5.789, 0.179], [3.647, 6.902, 7.845], [3.22, 12.645, 6.35], [10.112, 7.073, 9.794]], "S": [[5.445, 3.85, 1.314], [3.039, 11.933, 8.401], [2.457, 8.5, 6.811], [3.459, 6.81, 0.292], [11.745, 6.584, 6.923], [9.927, 1.365, 6.003], [8.584, 10.598, 0.262], [3.331, 7.294, 10.004], [11.638, 8.739, 1.747], [13.039, 10.144, 8.528], [9.718, 7.241, 12.049], [6.528, 9.142, 10.791], [6.917, 10.537, 3.332], [3.016, 1.758, 5.841], [6.736, 7.416, 1.231], [9.339, 8.888, 8.603], [1.519, 11.526, 5.456], [12.648, 1.125, 3.925], [12.824, 4.993, 9.778], [7.799, 3.289, 4.152], [5.004, 11.814, 5.297], [6.361, 5.384, 11.301], [0.505, 8.086, 11.658], [3.073, 4.764, 7.34], [10.03, 12.466, 8.355], [8.626, 2.969, 12.387], [0.658, 11.098, 2.196]], "Se": [[7.645, 1.871, 9.064], [1.797, 11.856, 11.59], [7.832, 0.546, 1.865], [1.242, 5.881, 4.649], [6.741, 11.282, 8.159], [8.994, 5.153, 9.168], [4.515, 7.672, 4.024], [3.069, 0.538, 2.442], [9.606, 5.665, 1.87], [13.069, 2.974, 6.861], [3.861, 10.417, 1.067], [11.305, 2.018, 10.091], [5.229, 12.694, 11.532], [8.198, 8.209, 5.35], [11.164, 10.781, 11.57], [11.22, 1.245, 0.414], [2.789, 2.263, 9.882], [11.701, 9.981, 5.527], [1.852, 3.803, 1.715], [5.987, 7.047, 7.721]]}}, "structure_relaxed_by_dft": {"cubic_cell_side_angstrom": 13.084, "positions_angstrom": {"As": [[6.587, 12.858, 6.292], [11.272, 11.137, 1.95], [9.009, 0.586, 0.09], [11.526, 4.38, 4.459], [10.98, 2.972, 12.394], [5.672, 1.486, 7.951], [12.839, 7.148, 9.133], [11.918, 0.948, 6.259], [6.696, 11.379, 1.6], [2.293, 8.236, 4.38], [11.706, 3.658, 9.034], [9.694, 2.633, 4.067], [4.97, 3.966, 8.506], [3.644, 4.238, 2.713], [11.727, 4.568, 1.993], [0.693, 6.007, 1.907], [8.764, 9.194, 3.057], [8.099, 12.281, 9.525], [3.67, 10.701, 11.717], [9.448, 5.703, 4.116], [4.117, 1.92, 3.775], [10.088, 11.018, 4.193]], "Ga": [[5.622, 7.259, 10.07], [4.073, 0.643, 9.675], [4.449, 8.116, 1.466], [11.404, 8.722, 12.552], [10.557, 8.138, 6.552], [10.826, 10.411, 9.111], [7.678, 8.405, 12.592], [0.289, 10.199, 10.842]], "Ge": [[0.98, 12.875, 3.615], [5.421, 5.585, 13.081], [3.913, 6.872, 7.592], [2.977, 12.983, 6.4], [10.414, 6.961, 9.731]], "S": [[5.264, 3.68, 1.174], [2.48, 12.619, 8.496], [2.503, 8.328, 6.611], [3.518, 6.673, 13.067], [12.077, 6.547, 7.001], [9.796, 1.722, 6.136], [8.492, 10.271, 0.662], [3.367, 7.144, 9.729], [11.431, 8.894, 1.711], [12.942, 9.849, 8.606], [9.732, 7.21, 11.941], [6.458, 9.168, 10.958], [6.762, 10.238, 3.538], [2.834, 2.033, 5.653], [6.683, 7.168, 1.186], [9.377, 8.617, 8.546], [1.327, 11.796, 5.504], [12.468, 1.365, 4.076], [0.006, 4.893, 10.125], [7.991, 4.136, 4.619], [4.711, 12.043, 5.352], [6.466, 5.386, 11.167], [0.346, 8.116, 11.793], [3.55, 4.778, 6.885], [9.855, 12.132, 8.08], [8.786, 2.837, 12.865], [0.405, 11.192, 2.306]], "Se": [[7.672, 1.591, 9.22], [1.6, 11.931, 11.703], [8.133, 0.255, 2.283], [1.063, 6.087, 4.263], [6.415, 11.319, 8.109], [9.566, 4.823, 9.032], [4.493, 7.609, 3.812], [2.762, 0.57, 2.307], [9.659, 5.903, 1.792], [13.033, 3.011, 7.171], [3.79, 10.341, 1.06], [11.288, 1.71, 10.273], [4.992, 12.731, 11.653], [8.48, 7.632, 5.218], [10.989, 10.874, 11.486], [11.396, 0.93, 0.513], [3.498, 2.977, 10.062], [11.741, 9.726, 5.288], [1.598, 3.778, 1.507], [6.235, 7.25, 7.715]]}}, "run_times": ["a learned potential's quench at 0.5 K/ps in LAMMPS, 4 melts to a run, 4 runs (400 atoms): 6,231 to 7,276 s each on 4 vCPUs (AMD EPYC).", "a learned potential's quench of 6 small cells in LAMMPS (81 atoms): 294 s on 4 vCPUs (AMD EPYC).", "r²SCAN-D3 relaxation, 6 runs (81 to 82 atoms): 102 to 262 s each on 16 vCPUs (AMD EPYC).", "r²SCAN-D3 single point, 6 runs (81 to 82 atoms): 8 to 27 s each on 16 vCPUs (AMD EPYC, Intel Xeon).", "HSE06 single point, 6 runs (81 to 82 atoms): 19 to 78 s each on 16 vCPUs (AMD EPYC, Intel Xeon)."]}